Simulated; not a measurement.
{"property": "how strain changes a point defect's energies", "host": "rutile SnO2", "formula": "SnO2", "defect": "Ga on a site of Sn paired with an interstitial H", "symbol": "Ga_Sn–H_i", "method": "Plane-wave PAW DFT, in a supercell of 120 sites with one k-point away from Γ, Gaussian smearing of 0.01 eV and no symmetry, at 0 K and without vibrations, dispersion or spin–orbit coupling. Each charge starts from its own lowest site, structure and spin, which a search of many sites, rebonded shapes and random moves had found in r²SCAN and HSE06, without strain and with an older build. HSE06 relaxed the atoms to 0.005 eV/Å without strain, and to 0.01 at each strain of the series. DD-r²SCAN, r²SCAN and HSEsol each moved the atoms again, without strain. Each method has its own lattice and elastic constants, and its cutoff's middle is 510 eV in HSE06, 570 eV in DD-r²SCAN, 570 eV in r²SCAN and 570 eV in HSEsol. DD-r²SCAN is a dielectric-dependent global hybrid on r²SCAN, whose 24.3% of exact exchange is the inverse of r²SCAN's optical permittivity. G₀W₀ gives only the slope of the host's gap, on r²SCAN's orbitals and lattice and among 4×4×4 k-points, and warned that its gap or screening isn't converged. Each relaxed cell was searched for lower electronic states, with an open shell's net spin held. A strained one starts from the unstrained structure and magnetic order, so another form may come lower under strain. Dipoles come from the stress less the perfect supercell's, averaged over the defect's own symmetry. Charged formation energies have Kumagai and Oba's correction, with r²SCAN's static permittivity and its slope in the strain. Their dipoles take the band edge's own slope, in place of the program's estimated offset.", "known_error": "Against measurements, and as a share of their mean size, HSE06 missed the volumes of 12 dopants in Si, Ge, GaAs and diamond by 20% on average, the pressure shifts of 16 levels in Si, Ge, GaAs and InP by 19%, and the traceless dipoles of 6 defects in Si and diamond by 26%, with every clear sign right. Most of those levels' shifts are largely the band's own. No other host was checked, and so no oxide or nitride.", "definitions": "Strain and stress are positive in tension. The conventional cell's a lies along x and its b in the plane of x and y, and tensors are listed as xx, yy, zz, yz, xz and xy. The elastic dipole is minus the formation energy's slope in the strain, with the atoms' chemical potentials fixed. The relaxation volume is that energy's slope in the pressure, where 1 Å³ is 6.24 meV/GPa. It's the crystal's change of volume at a fixed number of sites. An atom's listed neighbours are only its nearest, and may leave out bonds that are over about a tenth longer. A charged defect's values depend on where its electrons go, and have the Fermi level tied to the valence band's top unless they name the conduction band. Where a strain splits either edge, dipoles and slopes take its mean, while the series takes the highest valence state and the lowest conduction one. Under biaxial strain the crystal is a film on the named plane with a free face, and under uniaxial stress a bar along the named direction with free sides, both by linear elasticity. Slopes are for the printed orientation under each equivalent plane or direction. The series takes at each sign the one that lowers the energy most, as if the defect could turn. Each charge is oriented and turned by itself, so the difference of two charges' printed slopes needn't be a level's. The values hold only for the printed form and its copies under the host's symmetry. Any form on an unlike site or along an unlike bond wasn't strained, though it can lie close in energy and have slopes of the other sign.", "notes": ["All the methods share a supercell and k-point that needn't have the host's symmetry. Where an unpaired electron has nearly equal orbitals to choose from, that can pick one or turn the dipole.", "r²SCAN has no value for the charge +1, since a carrier spread over the supercell."], "host_crystal": {"space_group": "P4_2/mnm", "a_b_c_Å": {"HSE06": [4.755, 4.755, 3.188], "DD-r²SCAN": [4.721, 4.721, 3.172], "r²SCAN": [4.76, 4.76, 3.201], "HSEsol": [4.718, 4.718, 3.172]}, "volume_per_atom_Å3": {"HSE06": 12.01, "DD-r²SCAN": 11.78, "r²SCAN": 12.08, "HSEsol": 11.77}, "bulk_modulus_GPa": {"HSE06": 206, "DD-r²SCAN": 227, "r²SCAN": 203, "HSEsol": 220}, "elastic_constants_in_HSE06_GPa": {"C11": 259, "C12": 173, "C13": 155, "C33": 454, "C44": 101, "C66": 206}, "band_gap_eV": {"HSE06": 2.94, "DD-r²SCAN": 4.32, "r²SCAN": 1.78, "HSEsol": 3.08}, "gap_under_pressure_meV_per_GPa": {"HSE06": 55.0, "DD-r²SCAN": 53.7, "r²SCAN": 53.5, "HSEsol": 53.4, "G₀W₀": 69.0}, "dipole_to_add_per_unit_charge_for_the_conduction_band_in_HSE06_eV": [10.5, 10.5, 15.2, 0.0, 0.0, 0.0]}, "states": [{"charge": 1, "net_spin_μB": 1, "structure_in_HSE06": {"point_group_within_0.04_Å": "1", "in_words": "One Ga has 4 O at 1.88 to 2.02 Å and 2 O at 2.22 to 2.23 Å, and lies 0.31 Å from a site of Sn, which in the perfect crystal has 6 neighbours at a mean 2.06 Å. One H lies between the sites, with 1 O at 0.98 Å. The largest moments, in μB, are 0.85 on O.", "nearest_atoms_Å": ["Ga 1.19 -0.23 0.02", "H -1.19 0.23 -0.02", "O -0.64 1.03 -0.09", "O 2.36 -1.69 -0.09", "O 1.83 0.73 1.51", "O 1.79 0.69 -1.59", "O 0.04 -1.10 1.44", "O 0.01 -1.18 -1.62"]}, "Bader_charges_and_volumes_in_HSE06": "Ga +2.05 e and 7.4 Å³; H +0.62 e and 1.6 Å³; the perfect host's O -1.32 e and 13.1 Å³; the perfect host's Sn +2.64 e and 9.8 Å³", "elastic_dipole_eV": {"HSE06": [0.7, -1.9, -3.2, 0.7, 0.4, -1.1], "DD-r²SCAN": [0.4, -2.3, -3.6, 0.7, 0.4, -0.6], "HSEsol": [-0.1, -2.9, -3.9, 0.6, 0.4, -1.1]}, "relaxation_volume_Å3": {"HSE06": -0.8, "DD-r²SCAN": -1.0, "HSEsol": -1.4}, "relaxation_volume_with_the_Fermi_level_at_the_conduction_band_Å3": {"HSE06": 8.0, "DD-r²SCAN": 7.6, "HSEsol": 7.2}, "slopes_of_the_formation_energy": {"meV_per_%_of_biaxial_strain": {"(0 0 1)": {"HSE06": -10, "DD-r²SCAN": -6, "HSEsol": 2}}, "meV_per_%_of_strain_under_uniaxial_stress": {"[1 0 0]": {"HSE06": -22, "DD-r²SCAN": -23, "HSEsol": -22}, "[0 1 0]": {"HSE06": 18, "DD-r²SCAN": 21, "HSEsol": 23}}}}, {"charge": 0, "net_spin_μB": 0, "structure_in_HSE06": {"point_group_within_0.1_Å": "m", "in_words": "One Ga has 5 O at 1.88 to 2.02 Å, and lies 0.24 Å from a site of Sn, which in the perfect crystal has 6 neighbours at a mean 2.06 Å. One H lies between the sites, with 1 O at 0.97 Å.", "nearest_atoms_Å": ["Ga 1.14 -0.30 0.00", "H -1.14 0.30 0.00", "O -0.62 1.12 0.00", "O 2.43 -1.67 0.00", "O 1.85 0.73 -1.52", "O 1.85 0.73 1.52", "O 0.05 -1.08 -1.52", "O 0.05 -1.08 1.52"]}, "Bader_charges_and_volumes_in_HSE06": "Ga +2.05 e and 7.3 Å³; H +0.62 e and 1.6 Å³", "elastic_dipole_eV": {"HSE06": [-0.6, -3.4, -6.3, 0.0, 0.0, -6.8], "DD-r²SCAN": [-1.0, -3.9, -7.0, 0.0, 0.0, -6.6], "r²SCAN": [-0.9, -3.9, -6.6, 0.0, 0.0, -6.4], "HSEsol": [-1.1, -4.2, -6.9, 0.0, 0.0, -6.5]}, "relaxation_volume_Å3": {"HSE06": -2.1, "DD-r²SCAN": -2.3, "r²SCAN": -2.5, "HSEsol": -2.5}, "slopes_of_the_formation_energy": {"meV_per_%_of_biaxial_strain": {"(0 0 1)": {"HSE06": -3, "DD-r²SCAN": 1, "r²SCAN": 2, "HSEsol": 4}}, "meV_per_%_of_strain_under_uniaxial_stress": {"[1 0 0]": {"HSE06": -23, "DD-r²SCAN": -23, "r²SCAN": -23, "HSEsol": -24}, "[0 1 0]": {"HSE06": 22, "DD-r²SCAN": 24, "r²SCAN": 24, "HSEsol": 26}}}}], "levels": [{"transition": "(+1/0)", "above_the_valence_band_eV": {"HSE06": 0.27, "DD-r²SCAN": 0.89, "HSEsol": 0.17}, "growth_of_its_distance_from_the_valence_band_meV_per_GPa": {"HSE06": -8, "DD-r²SCAN": -8, "HSEsol": -7}, "growth_of_its_distance_from_the_conduction_band_meV_per_GPa": {"HSE06": 63, "DD-r²SCAN": 62, "HSEsol": 60}}], "agreement_of_the_methods": "Each of the defect's volumes and slopes has 3 to 4 methods. Of the 10 that aren't close to zero, they differ on the sign of 1 (the biaxial slope for the charge +1 on (0 0 1)), and their range is a median 15% of the largest size. They agree on the order of the charges' volumes.", "series_in_HSE06": {"hydrostatic_pressure": {"volume_change_%": [-1.5, 0.0, 1.5], "pressure_GPa": [3.22, 0.0, -2.96], "band_gap_eV": [3.117, 2.944, 2.778], "charge_+1": {"change_in_formation_energy_meV": [-21, 0, 11], "the_same_at_the_conduction_band_meV": [151, 0, -155], "mean_distance_from_Ga_to_its_4_nearest_O_Å": [1.927, 1.933, 1.938], "mean_distance_from_H_to_its_1_nearest_O_Å": [0.977, 0.976, 0.975]}, "charge_0": {"change_in_formation_energy_meV": [-46, 0, 37], "mean_distance_from_Ga_to_its_5_nearest_O_Å": [1.966, 1.974, 1.982], "mean_distance_from_H_to_its_1_nearest_O_Å": [0.976, 0.975, 0.974]}, "(+1/0)_above_the_valence_band_eV": [0.243, 0.267, 0.293]}, "biaxial_strain_on_(0 0 1)": {"strain_%": [-2.0, -1.0, 0.0, 1.0, 2.0], "stress_GPa": [-6.99, -3.38, 0.0, 3.14, 6.02], "volume_change_per_unit_strain": 1.32, "band_gap_eV": [3.184, 3.058, 2.944, 2.844, 2.76], "rise_of_the_valence_top_beyond_its_mean_slope_meV": [-8, -2, 0, -2, -9], "charge_+1": {"change_in_formation_energy_meV": [-20, 0, 0, -20, -62], "the_same_at_the_conduction_band_meV": [220, 113, 0, -120, -246], "mean_distance_from_Ga_to_its_4_nearest_O_Å": [1.932, 1.933, 1.933, 1.932, 1.929], "mean_distance_from_H_to_its_1_nearest_O_Å": [0.979, 0.977, 0.976, 0.975, 0.974]}, "charge_0": {"change_in_formation_energy_meV": [-23, -4, 0, -11, -36], "mean_distance_from_Ga_to_its_5_nearest_O_Å": [1.972, 1.973, 1.974, 1.974, 1.974], "mean_distance_from_H_to_its_1_nearest_O_Å": [0.977, 0.976, 0.975, 0.974, 0.974]}, "(+1/0)_above_the_valence_band_eV": [0.263, 0.263, 0.267, 0.276, 0.292]}, "uniaxial_stress_along_[1 0 0]_unless_another_is_named": {"strain_%": [-1.0, 0.0, 1.0], "stress_GPa": [-1.34, 0.0, 1.36], "volume_change_per_unit_strain": 0.27, "band_gap_eV": [2.968, 2.944, 2.923], "charge_+1": {"direction": ["[0 1 0]", null, "[1 0 0]"], "change_in_formation_energy_meV": [-22, 0, -26], "the_same_at_the_conduction_band_meV": [1, 0, -47], "mean_distance_from_Ga_to_its_4_nearest_O_Å": [1.933, 1.933, 1.933], "mean_distance_from_H_to_its_1_nearest_O_Å": [0.977, 0.976, 0.977]}, "charge_0": {"direction": ["[0 1 0]", null, "[1 0 0]"], "change_in_formation_energy_meV": [-22, 0, -23], "mean_distance_from_Ga_to_its_5_nearest_O_Å": [1.974, 1.974, 1.974], "mean_distance_from_H_to_its_1_nearest_O_Å": [0.976, 0.975, 0.976]}, "(+1/0)_above_the_valence_band_eV": [0.267, 0.267, 0.27]}}, "run_times": ["HSE06 relaxation and search for lower states of the perfect supercell, in the DFT code (120 atoms): 27 s on one H200.", "HSE06 relaxation and search for lower states, in the DFT code, 2 runs (121 atoms): 25 to 30 s each on one H100.", "HSE06 relaxations and searches for lower states under strain of the perfect supercell, in the DFT code, 3 runs (120 atoms): 38 to 43 s each on one H200.", "HSE06 relaxations and searches for lower states under strain of the perfect supercell, in the DFT code (120 atoms): 67 s on one H100.", "HSE06 relaxations and searches for lower states under strain, in the DFT code, 2 runs (121 atoms): 157 to 186 s each on one H100.", "DD-r²SCAN relaxation and search for lower states of the perfect supercell, in the DFT code (120 atoms): 31 s on one H200.", "DD-r²SCAN relaxation and search for lower states, in the DFT code, 2 runs (121 atoms): 32 to 36 s each on one H100.", "r²SCAN relaxation and search for lower states of the perfect supercell, in the DFT code (120 atoms): 69 s on 8 vCPUs (AMD EPYC).", "r²SCAN relaxation and search for lower states, in the DFT code, 2 runs (121 atoms): 115 to 300 s each on 8 vCPUs (Intel Xeon).", "HSEsol relaxation and search for lower states of the perfect supercell, in the DFT code (120 atoms): 30 s on one H200.", "HSEsol relaxation and search for lower states, in the DFT code, 2 runs (121 atoms): 36 to 47 s each on one H100."]}